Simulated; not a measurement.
{"film": "amorphous In–Zn oxide (In:Zn = 2:1)", "defect": "one H in an oxygen vacancy", "series": "Single H atoms in oxygen vacancies in amorphous In–Zn oxide (In:Zn = 2:1), from site to site", "method": "Plane-wave PAW DFT in our DFT code, at the one k-point (¼, ¼, ¼) and at the film's own fixed lattice. r²SCAN found the structures, with the middle of a smooth cutoff at 330 eV in the searches and then at 540 eV. HSE06, DD-PBE0 and HISS are single points at those structures, at 510 eV. DD-PBE0 has 1/ε∞ = 0.246 of exact exchange, by the film's calculated ε∞, and HISS is a double range-separated hybrid. An even number of electrons was relaxed without spin, and then tested for a lower magnetic state in r²SCAN, but in the hybrids only at saddles with a narrow gap. \"HSE06, relaxed\" is no single point, but has each structure converged again in HSE06. At each charge DFT relaxed starting structures about the site, and for a full shell that stayed there a learned potential proposed more. The lowest form at the site was taken, which needn't be the lowest in the cell. Where hops were searched, it then settled, step by step, into any lower minimum that it reaches with its electrons kept, either over less than 0.2 eV or, if that minimum is no hop away, by a way no higher than its lowest hop. Values are for the settled form unless they say otherwise. Only forms with the H on metal were searched, and a hydroxyl beside trapped electrons may lie lower. Further electrons count as the defect's if a metal within 4.2 Å of the H has a good share of them, so their trap may be a new bond beside it. Some starts at −1 moved metals or an O by 1 to 3 Å to make room for one, and how fast such a form arises is unknown. The learned potential followed up only the first round of those starts, and only where that gave a new or lower form. A hop moves an O or H by over 1.5 Å to another site, or changes what an H is bonded to. It keeps any trapped electrons at every minimum and saddle on its way, and in r²SCAN has a barrier back of at least 0.15 eV. Its barrier is r²SCAN's highest saddle over the start, with no zero-point energy or correction for images. Where it has several, those within 0.1 eV of that one were tested too, and some lower ones, as where its prefactor is large. Its rate adds the waiting time over any of them that lengthens the wait by a quarter or more in some method. An untested one may still be the slowest. A rate is along that one way, and counts no time in any minimum but the start. A hop's end may fall further. A single hop may be undone, so these aren't the activation energies of diffusion. Climbing-image nudged elastic bands (NEBs) ran towards the likeliest neighbouring minima. A saddle was sought at each hump, and any that converged was relaxed down both sides, until saddles, or NEBs with no hump, joined the two ends, or a few rounds had run. The lowest hops found are given, with each sort of end in turn. Rates are from harmonic transition-state theory with quantum modes and no thermal expansion, times Skodje and Truhlar's tunnelling factor for a parabolic barrier. A prefactor is one saddle's rate divided by exp(−barrier/kT), so it includes the zero-point energy, which the barrier leaves out. Every method's rate has r²SCAN's prefactor, in which any other mode within 15 cm⁻¹ of zero counts as 15. The modes are the whole cell's, at the lower cutoff. Structures and charges are r²SCAN's. In, Ga and Zn count as bonded to O within 2.65, 2.35 and 2.5 Å, and to H within 2.45, 2.2 and 2.25. A bond to O is broken or made if it passes that by 0.15 Å on both sides. Coordinates are in Å from the O, the vacant site, the H or the middle of two H.", "film's_making": "The film is modelled by 8 cubic, periodic and stoichiometric cells of 168 atoms, with no surface and no hydrogen of their own. A learned potential cooled each from a melt, at 30 K/ps from 1,900 to 700 K, at no pressure. Most compositions were cooled more slowly, but those like this one then tend to crystallise. r²SCAN relaxed the cells to zero pressure, though a cube keeps a shear stress of about 1 GPa, and aged them: it put a vacancy (neutral, and +2) or a proton at each O, or a hydride beside each metal atom, relaxed, undid that and relaxed again, and kept any form that was over 0.04 eV lower with no O–O or metal–metal bond. A wider search can still find lower ones. A sputtered or ALD film isn't made so, and its structure may differ.", "known_errors": "At 34 sites r²SCAN's search was repeated with twice the effort and another seed. Of their 50 lowest barriers, 37 stayed within 0.05 eV. The rest moved by a median of 24%, and three several-fold, mostly as the defect began in another form. At the full cutoff and with opposite finite differences, 12 hops' r²SCAN prefactors moved by 0.08 of a decade (root mean square; 20%), but the harmonic approximation itself wasn't tested. Converged again in cells eight times as large, in r²SCAN at the lower cutoff, 61 barriers moved by 0.10 eV (root mean square; 12% of their mean), and most where the defect rearranges the film widely. Nine more had saddles whose filled level lay over r²SCAN's conduction edge or within 0.3 eV of it, and at least four of those ionised. Even with their electrons kept at the defect, the nine fell by 25% on average (17% in HSE06 at those structures), and two by over 75%. At the same structures, 31 r²SCAN barriers differed in VASP by 0.05 eV (root mean square; 6%). Against the RPA at the same structures, 36 barriers of defects with H were on average 12% lower in r²SCAN, and 7 to 8% in HSE06 and DD-PBE0, while HISS's scattered by 12%. For 24 of bare vacancies, the root mean square difference was 5% in HSE06 and DD-PBE0, 10% in r²SCAN and 14% in HISS.", "lab_check": "We found no measured barrier or rate that is known to be this defect's, so these values are unchecked. Models of films' anneals and transistors' drift that were built on like calculations have missed their tests against measurements.", "cell": {"atoms": "In48 Zn24 O96", "side_Å": 13.02, "film's_density_g/cm³": 6.48}, "site": "cell 4, site 160 (In4Zn), an O that was chosen at random, apart from its cell's others", "charges": [{"charge": "+1", "start": {"vacant_O_site_in_the_perfect_film": {"its_metals_(and_how_many_O_each_has)": "Zn at 2.08 Å (5 O), In at 2.17 Å (5 O), In at 2.26 Å (5 O), In at 2.40 Å (6 O), In at 2.43 Å (6 O)", "Bader_charge_e": -1.31, "electron's_potential_energy_over_the_mean_at_O_eV": -0.06}, "hydrogen_is": "H on metal", "hydrogen": [{"nearest_O_Å": 2.527, "its_metals": "Zn at 1.74 Å (4 O), In at 2.15 Å (4 O), In at 2.21 Å (4 O)", "Bader_charge_e": -0.5}]}, "search": "36 relaxations at neighbouring places, 11 NEBs and 13 saddles", "ionising": "It can give electrons to the conduction band, as it becomes a hydroxyl. In r²SCAN the lowest such way found has its top 1.02 eV over the start. That is only an upper bound, and has no rate, since the band lies well over its true edge at this k-point.", "hops": [{"hop": "H moves among the metals", "saddles_on_the_way": 2, "H_moves_Å": [3.16], "film's_change": {"furthest_move": "O by 1.51 Å", "move_over_0.5_Å": "3 O", "bonds_broken": "2 In–O and 1 Zn–O", "bonds_made": "1 In–O"}, "saddle": {"its_unstable_mode_moves_most": "H", "hydrogen": [{"nearest_O_Å": 2.427, "its_metals": "In at 1.80 Å (4 O), Zn at 2.19 Å (3 O)", "Bader_charge_e": -0.4}], "atoms_within_3.5_Å_of_the_moving_H_xyz": "H 0.00 0.00 0.00; In -0.81 -1.10 1.17; Zn 1.89 -0.53 -0.98; Zn -1.87 0.98 -1.07; O 2.15 1.10 0.23; O -2.10 -1.16 -0.65; O 1.11 -0.75 2.36; O 1.31 0.56 -2.37; O -0.56 2.63 -1.10; In 1.54 1.32 2.31; In 1.62 2.32 -1.40; In -1.31 -1.69 -2.62; O -2.49 -0.48 2.29; O -1.83 0.44 -2.89; O 2.75 -2.06 -0.44", "imaginary_wavenumber_cm⁻¹": 294}, "end": {"hydrogen_is": "H on metal", "hydrogen": [{"nearest_O_Å": 2.537, "its_metals": "Zn at 1.69 Å (3 O), In at 1.85 Å (4 O)", "Bader_charge_e": -0.42}]}, "end_over_the_start_eV": {"r²SCAN": 0.62, "HSE06": 0.83, "DD-PBE0": 0.82, "HISS": 1.02, "HSE06, relaxed": 0.82}, "barrier_eV": {"r²SCAN": 0.83, "HSE06": 0.98, "DD-PBE0": 0.97, "HISS": 1.17, "HSE06, relaxed": 0.98}, "barrier's_range_across_methods": {"eV": 0.34, "percent_of_their_mean": 34}, "zero-point_change_eV": -0.08, "rates": {"100 °C": {"prefactor_THz": 400.0, "log10_of_the_rate_per_second": {"r²SCAN": 3.4, "HSE06": 1.4, "DD-PBE0": 1.5, "HISS": -1.2, "HSE06, relaxed": 1.3}, "range_in_decades": 4.6, "H's_rate_over_D's": 1.4}, "250 °C": {"prefactor_THz": 310.0, "log10_of_the_rate_per_second": {"r²SCAN": 6.5, "HSE06": 5.1, "DD-PBE0": 5.1, "HISS": 3.2, "HSE06, relaxed": 5.0}, "range_in_decades": 3.3, "H's_rate_over_D's": 1.3}, "400 °C": {"prefactor_THz": 280.0, "log10_of_the_rate_per_second": {"r²SCAN": 8.2, "HSE06": 7.1, "DD-PBE0": 7.2, "HISS": 5.7, "HSE06, relaxed": 7.1}, "range_in_decades": 2.5, "H's_rate_over_D's": 1.3}}}, {"hop": "H moves among the metals", "saddles_on_the_way": 1, "H_moves_Å": [3.31], "film's_change": {"furthest_move": "O by 0.85 Å", "move_over_0.5_Å": "3 O", "bonds_broken": "2 In–O and 1 Zn–O", "bonds_made": "2 In–O"}, "saddle": {"its_unstable_mode_moves_most": "H", "hydrogen": [{"nearest_O_Å": 2.385, "its_metals": "Zn at 1.89 Å (4 O), In at 2.35 Å (4 O), In at 2.43 Å (5 O)", "Bader_charge_e": -0.47}], "atoms_within_3.5_Å_of_the_moving_H_xyz": "H 0.00 0.00 0.00; Zn 0.71 1.61 -0.69; In 1.72 -0.48 1.53; O 2.34 -0.15 -0.43; In -1.64 -1.73 -0.48; O -1.11 2.37 -0.05; O 0.05 0.20 2.64; O -2.50 -0.11 1.14; O 0.71 1.06 -2.50; In 1.40 -0.99 -2.23; In -0.66 2.03 2.06; O -2.39 -0.20 -1.86; O -0.04 -2.53 -1.68; O -1.23 -2.79 1.30; In -1.47 -1.28 2.73; Zn -1.16 0.51 -3.12; In -3.11 1.32 -0.50", "imaginary_wavenumber_cm⁻¹": 257}, "end": {"hydrogen_is": "H on metal", "hydrogen": [{"nearest_O_Å": 2.607, "its_metals": "In at 1.87 Å (4 O), In at 2.23 Å (4 O)", "Bader_charge_e": -0.46}]}, "end_over_the_start_eV": {"r²SCAN": 0.39, "HSE06": 0.43, "DD-PBE0": 0.43, "HISS": 0.46, "HSE06, relaxed": 0.44}, "barrier_eV": {"r²SCAN": 0.88, "HSE06": 1.0, "DD-PBE0": 1.0, "HISS": 1.22, "HSE06, relaxed": 0.99}, "barrier's_range_across_methods": {"eV": 0.34, "percent_of_their_mean": 33}, "zero-point_change_eV": -0.1, "rates": {"100 °C": {"prefactor_THz": 980.0, "log10_of_the_rate_per_second": {"r²SCAN": 3.1, "HSE06": 1.5, "DD-PBE0": 1.5, "HISS": -1.4, "HSE06, relaxed": 1.6}, "range_in_decades": 4.5, "H's_rate_over_D's": 1.6}, "250 °C": {"prefactor_THz": 600.0, "log10_of_the_rate_per_second": {"r²SCAN": 6.3, "HSE06": 5.1, "DD-PBE0": 5.2, "HISS": 3.1, "HSE06, relaxed": 5.2}, "range_in_decades": 3.2, "H's_rate_over_D's": 1.4}, "400 °C": {"prefactor_THz": 480.0, "log10_of_the_rate_per_second": {"r²SCAN": 8.1, "HSE06": 7.2, "DD-PBE0": 7.2, "HISS": 5.6, "HSE06, relaxed": 7.2}, "range_in_decades": 2.5, "H's_rate_over_D's": 1.3}}}, {"hop": "H moves among the metals", "saddles_on_the_way": 3, "H_moves_Å": [3.66], "film's_change": {"furthest_move": "O by 2.12 Å", "move_over_0.5_Å": "2 O and 2 Zn", "bonds_broken": "3 In–O and 2 Zn–O", "bonds_made": "1 In–O and 2 Zn–O"}, "saddle": {"its_unstable_mode_moves_most": "H", "hydrogen": [{"nearest_O_Å": 2.188, "its_metals": "In at 1.70 Å (4 O), In at 1.97 Å (5 O)", "Bader_charge_e": -0.39}], "atoms_within_3.5_Å_of_the_moving_H_xyz": "H 0.00 0.00 0.00; In 0.73 -0.78 -1.33; In -1.71 0.63 0.75; O 0.03 0.40 2.15; O -0.82 2.19 -0.33; O 1.08 -2.24 0.39; O -2.41 -0.12 -1.13; O 0.50 0.90 -2.60; In 0.41 -1.67 2.39; In -1.54 1.51 -2.27; O 2.85 -0.72 -1.25; O -2.33 -0.74 2.18; O 0.07 -2.42 -2.32; In 1.83 1.54 2.53", "imaginary_wavenumber_cm⁻¹": 92}, "end": {"hydrogen_is": "H on metal", "hydrogen": [{"nearest_O_Å": 2.22, "its_metals": "In at 1.72 Å (4 O), In at 2.22 Å (5 O)", "Bader_charge_e": -0.38}]}, "end_over_the_start_eV": {"r²SCAN": 0.87, "HSE06": 0.87, "DD-PBE0": 0.86, "HISS": 0.89, "HSE06, relaxed": 0.86}, "barrier_eV": {"r²SCAN": 1.33, "HSE06": 1.3, "DD-PBE0": 1.3, "HISS": 1.28}, "barrier's_range_across_methods": {"eV": 0.05, "percent_of_their_mean": 4}, "zero-point_change_eV": 0.01, "other_saddles_that_slow_it": [{"over_r²SCAN's_highest_eV": {"r²SCAN": -0.09, "HSE06": -0.08, "DD-PBE0": -0.08, "HISS": -0.05}, "imaginary_wavenumber_cm⁻¹": 65, "zero-point_change_eV": 0.0, "prefactor_THz": {"100 °C": 11.0, "250 °C": 13.0, "400 °C": 14.0}}, {"over_r²SCAN's_highest_eV": {"r²SCAN": -0.18, "HSE06": -0.16, "DD-PBE0": -0.16, "HISS": -0.11}, "imaginary_wavenumber_cm⁻¹": 185, "zero-point_change_eV": -0.01, "prefactor_THz": {"100 °C": 15.0, "250 °C": 16.0, "400 °C": 16.0}}], "rates": {"100 °C": {"prefactor_THz": 58.0, "log10_of_the_rate_per_second": {"r²SCAN": -4.4, "HSE06": -4.0, "DD-PBE0": -4.0, "HISS": -3.9}, "range_in_decades": 0.5, "H's_rate_over_D's": 0.9}, "250 °C": {"prefactor_THz": 79.0, "log10_of_the_rate_per_second": {"r²SCAN": 0.8, "HSE06": 1.0, "DD-PBE0": 1.0, "HISS": 1.0}, "range_in_decades": 0.3, "H's_rate_over_D's": 1.0}, "400 °C": {"prefactor_THz": 94.0, "log10_of_the_rate_per_second": {"r²SCAN": 3.5, "HSE06": 3.7, "DD-PBE0": 3.7, "HISS": 3.7}, "range_in_decades": 0.2, "H's_rate_over_D's": 1.0}}, "notes": ["At the saddle, a run in relaxed HSE06 failed.", "Its rates, and H's over D's (in r²SCAN), count the other saddles given too, while the barrier and the prefactor beside them are those of r²SCAN's highest alone. A height over it is from single points at both saddles, as the search left them, with spin tested only at a narrow gap."]}]}], "note_on_the_runs": "A run of rough relaxations has up to four, with the time of all and the steps of the longest.", "run_times": ["rough r²SCAN relaxations of a search, in our DFT code, 9 runs (168 atoms): 428 to 751 s each on 4 vCPUs (AMD EPYC).", "rough r²SCAN bands, with their saddles and descents, in our DFT code, 11 runs (168 atoms): 306 to 1,404 s each on 8 vCPUs (AMD EPYC).", "r²SCAN saddle search and single point, in our DFT code, 4 runs (168 atoms): 184 to 288 s each on 8 vCPUs (AMD EPYC).", "single points in HSE06, DD-PBE0, HISS, with the search for lower states, in our DFT code, 5 runs (168 atoms): 37 to 44 s each on one H200.", "HSE06 saddle search and single point, in our DFT code, 2 runs (168 atoms): 26 to 29 s each on one H200.", "r²SCAN relaxation and single point, in our DFT code, 3 runs (168 atoms): 158 to 193 s each on 8 vCPUs (AMD EPYC).", "HSE06 relaxation and single point, in our DFT code, 3 runs (168 atoms): 20 to 23 s each on one H200.", "the whole cell's rough r²SCAN force constants, by finite differences, in our DFT code, 3 runs (168 atoms): 194 to 211 s each on one H100.", "the whole cell's rough r²SCAN force constants, by finite differences, in our DFT code, 3 runs (168 atoms): 178 to 192 s each on one H200.", "single points in HSE06, DD-PBE0, HISS, with the search for lower states, in our DFT code (168 atoms): 44 s on one H100.", "single points in r²SCAN, HSE06, DD-PBE0, HISS, with the search for lower states, in our DFT code, 3 runs (168 atoms): 42 to 50 s each on one H100."]}